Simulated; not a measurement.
{"formula": "GaAl4P5", "space_group": "Imm2", "property": "dielectric response", "method": {"name": "r²SCAN perturbation theory, at 0 K", "program": "dft", "known_error": "In our tests against measurements, in r²SCAN, electronic permittivities of main-group and closed-shell compounds were typically 4% too high (65 crystals), and static ones under 20 were 4% off (85, mostly measured at room temperature)."}, "notes": ["The indices and the reflectance, at normal incidence, hold well below the gap and above the vibrations, and the polarisability is by Clausius and Mossotti's relation. A single permittivity is a mean over directions, and the single index and the reflectance follow from the mean electronic permittivity. The principal indices are listed lowest first, and the birefringence is their spread.", "Tensors have x along a and y in the plane of a and b, and a Born tensor is that of the atom at its site's listed position, with a row for each direction of the field. An element's sites are numbered in the structure's order.", "The listed frequencies are harmonic, at Γ and transverse, with each degenerate set given once. Stability away from Γ wasn't calculated.", "The static permittivity is for a cell that keeps its shape, so it leaves out any part from a piezoelectric strain.", "The remaining notes are on the crystal's structure and ground state.", "The gap in r²SCAN is typically 20 to 30% too narrow, by our tests."], "values": {"static_permittivity": 9.87, "electronic_permittivity": 7.71, "ionic_permittivity": 2.16, "refractive_index": 2.78, "principal_refractive_indices": [2.775, 2.776, 2.779], "birefringence": 0.004, "reflectance_below_the_gap": 0.221, "electronic_polarisability_Å3_per_formula_unit": 33.8, "static_permittivity_tensor": [[9.87, 0, 0], [0, 9.87, 0], [0, 0, 9.87]], "electronic_permittivity_tensor": [[7.72, 0, 0], [0, 7.7, 0], [0, 0, 7.71]], "born_charges_e": [{"site": "Ga", "mean": 2.2, "tensor": [[2.28, 0, 0], [0, 2.18, 0], [0, 0, 2.15]]}, {"site": "Al1", "mean": 2.26, "tensor": [[2.24, 0, 0], [0, 2.31, 0.05], [0, 0.01, 2.24]]}, {"site": "Al2", "mean": 2.22, "tensor": [[2.19, 0, 0], [0, 2.18, 0.13], [0, -0.16, 2.28]]}, {"site": "P1", "mean": -2.15, "tensor": [[-2.18, 0, 0], [0, -2.13, 0], [0, 0, -2.15]]}, {"site": "P2", "mean": -2.21, "tensor": [[-2.21, 0, 0], [0, -2.19, -0.01], [0, -0.09, -2.23]]}, {"site": "P3", "mean": -2.29, "tensor": [[-2.27, 0, 0], [0, -2.32, -0.04], [0, 0.03, -2.28]]}], "infrared_active_frequencies_cm-1": [98, 138, 140, 153, 170, 196, 226, 232, 313, 336, 342, 346, 354, 397, 413, 420, 422, 426, 436, 439, 441, 451, 455], "permittivity_that_each_adds": [0.01, 0.01, 0.0, 0.01, 0.01, 0.0, 0.0, 0.0, 0.05, 0.03, 0.0, 0.11, 0.04, 0.04, 0.07, 0.0, 0.05, 0.04, 0.35, 0.6, 0.55, 0.18, 0.0], "other_optical_frequencies_cm-1": [116, 153, 413, 428], "highest_polar_longitudinal_frequency_cm-1": 492}, "structure": {"cell": {"a": 3.872, "b": 19.351, "c": 5.47}, "sites": [["Ga", "2a", 0, 0, 0], ["Al", "4d", 0, 0.1998, 0.0001], ["Al", "4d", 0, 0.4002, 0], ["P", "2b", 0, 0.5, 0.7496], ["P", "4d", 0, 0.0998, 0.7497], ["P", "4d", 0, 0.3, 0.7501]], "relaxed_in": "r²SCAN", "starting_structure": "a guess, made by putting other elements into another crystal's structure, and relaxing or resizing it with learned potentials"}, "ground_state": {"method": "r²SCAN", "program": "dft", "energy_above_hull_meV_per_atom": 2, "magnetic_order": "none"}, "notes_on_the_results": {"notes": ["Of the 2.16 that the ions add to the mean permittivity, 0.60 comes from the vibration at 439 cm⁻¹ (kinetic energy 53% Al and 47% P), 0.55 from that at 441 cm⁻¹ (52% Al and 48% P) and 0.35 from that at 436 cm⁻¹ (54% Al and 46% P). The lowest vibration that adds 0.1 or more is at 346 cm⁻¹ (77% P and 23% Ga), and adds 0.11. The polar vibrations' mean frequency, weighted by what each adds and taken over inverse squares, is 427 cm⁻¹. That leaves out those under 336 cm⁻¹, which together add only 0.10.", "The lowest optical vibration's kinetic energy is 44% Ga, 36% P and 20% Al, and the highest one's 53% P and 47% Al."]}, "run_times": {"this_property": ["r²SCAN DFPT Γ-point phonons, permittivity and Born charges with their ground state (10 atoms, 80 k-points, 320-point k-mesh for the field's response in a reduced basis): 7.6 min on 16 vCPUs (AMD EPYC)."]}}